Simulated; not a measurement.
{"series": "Nb clusters on θ-TaN(0001), with a full layer of NH in the places of the next N", "what_changes": "the number of atoms", "about": "These values are gathered from the members' own records, and the series may have further members that aren't given here. A pair of members is compared in the methods that have both. The methods disagree on it if two put it in opposite orders, each by more than any stated margin, and it's otherwise too close to tell if one is within that margin. Signs are counted likewise. A percentage is null where the mean size is within the margin. Agreement between methods doesn't show that they're right.", "quantities": [{"quantity": "heaped less flat, for the whole cluster (positive if flat is lower), in eV", "methods_and_checks": ["Slab DFT in our DFT code, on the lowest flat and heaped clusters that a search with learned potentials and DFT found. Each semilocal method relaxed those, and any hybrid's or VASP's values are single points. A positive binding is a gain. One that breaks or much stretches a bond of the slab counts as reacted, and is used only where no other was found, or where most clusters react. A cluster is heaped if an atom sits on top of others, or stands over 1.2 Å above one and clearly further from the slab, so an upright one counts. Any other is called flat, and can be tilted, puckered or even three-dimensional. Either may be a saddle. This method missed our own marks against measurements. In r²SCAN+rVV10, dimers' binding on metals had a median error of 47% (0.09 eV; always guessing the measured median gives 34%), too strong in 6 of 14, with the right sign in 10 of 11 changes over 0.1 eV. Lone atoms' binding, nearly all on metals, had a median error of 26% (0.53 eV; always guessing the measured median gives 15%), too strong in 21 of 26, with the right sign in 48 of 62 changes over 0.1 eV. Whether the flat cluster of six is the lower gave the observed wetting in 50 of 59 pairs, and wrongly said 'wets' in 9 and 'does not wet' in 0, while guessing that metals alone are wetted gets 50. No nitride, silica or passivated face was among these. The search can miss a form's lowest cluster, and the slab, its mesh or a sheet's cell can be too small. A search of twice the effort from another seed, on 25 random pairs whose surface mostly stays intact, ended over 0.1 eV lower for 8 of 129 structures and as much higher for 1 (by at most 1.2 eV, or 11% of that one's binding against free atoms). It found 6 forms that the first hadn't, and missed 3. With a denser mesh (and a metal one layer thicker) or a wider sheet, the binding per atom of 12 clusters of four against free atoms moved by at most 0.09 eV (2%). Heaped less flat moved by at most 0.11 eV (10% of its mean size), but for one case whose new search missed the lowest heap, by 2.0 eV."], "members": [{"member": "2 atoms", "note": "A reacted structure lies 3.9 eV lower in PBEsol. Its own record lists doubts.", "PBEsol": 2.59, "r²SCAN+rVV10": 2.19, "RPBE": 1.63}, {"member": "3 atoms", "note": "A reacted structure lies 5.9 eV lower in PBEsol. Its own record lists doubts.", "PBEsol": 0.41, "r²SCAN+rVV10": 0.21, "RPBE": -0.25}, {"member": "4 atoms", "note": "A reacted structure lies 6.7 eV lower in PBEsol. Its own record lists doubts.", "PBEsol": -3.48, "r²SCAN+rVV10": -3.22, "RPBE": -3.23}, {"member": "6 atoms", "note": "A reacted structure lies 11.4 eV lower in PBEsol. Its own record lists doubts.", "PBEsol": -8.25}], "agreement": {"margin": 0.05, "all methods": {"on_each_member's_sign": {"agree": 2, "disagree": 1}, "on_each_pair's_order": {"agree": 3, "disagree": 0}}, "r²SCAN+rVV10 against PBEsol": {"on_each_member's_sign": {"agree": 3, "disagree": 0}, "on_each_pair's_order": {"agree": 3, "disagree": 0}, "mean_difference": -0.113, "mean_absolute_difference_as_percent_of_the_mean_size": 13.3, "mean_absolute_difference_in_changes_between_members_as_percent_of_their_mean_size": 10.9}, "RPBE against PBEsol": {"on_each_member's_sign": {"agree": 2, "disagree": 1}, "on_each_pair's_order": {"agree": 3, "disagree": 0}, "mean_difference": -0.457, "mean_absolute_difference_as_percent_of_the_mean_size": 28.9, "mean_absolute_difference_in_changes_between_members_as_percent_of_their_mean_size": 19.9}}}, {"quantity": "binding of the last atom, against a lone adatom, in eV", "methods_and_checks": ["Slab DFT in our DFT code, on the lowest flat and heaped clusters that a search with learned potentials and DFT found. Each semilocal method relaxed those, and any hybrid's or VASP's values are single points. A positive binding is a gain. One that breaks or much stretches a bond of the slab counts as reacted, and is used only where no other was found, or where most clusters react. A cluster is heaped if an atom sits on top of others, or stands over 1.2 Å above one and clearly further from the slab, so an upright one counts. Any other is called flat, and can be tilted, puckered or even three-dimensional. Either may be a saddle. This method missed our own marks against measurements. In r²SCAN+rVV10, dimers' binding on metals had a median error of 47% (0.09 eV; always guessing the measured median gives 34%), too strong in 6 of 14, with the right sign in 10 of 11 changes over 0.1 eV. Lone atoms' binding, nearly all on metals, had a median error of 26% (0.53 eV; always guessing the measured median gives 15%), too strong in 21 of 26, with the right sign in 48 of 62 changes over 0.1 eV. Whether the flat cluster of six is the lower gave the observed wetting in 50 of 59 pairs, and wrongly said 'wets' in 9 and 'does not wet' in 0, while guessing that metals alone are wetted gets 50. No nitride, silica or passivated face was among these. The search can miss a form's lowest cluster, and the slab, its mesh or a sheet's cell can be too small. A search of twice the effort from another seed, on 25 random pairs whose surface mostly stays intact, ended over 0.1 eV lower for 8 of 129 structures and as much higher for 1 (by at most 1.2 eV, or 11% of that one's binding against free atoms). It found 6 forms that the first hadn't, and missed 3. With a denser mesh (and a metal one layer thicker) or a wider sheet, the binding per atom of 12 clusters of four against free atoms moved by at most 0.09 eV (2%). Heaped less flat moved by at most 0.11 eV (10% of its mean size), but for one case whose new search missed the lowest heap, by 2.0 eV."], "members": [{"member": "2 atoms", "note": "A reacted structure lies 3.9 eV lower in PBEsol. Its own record lists doubts.", "PBEsol": -0.43, "RPBE": -0.49}, {"member": "3 atoms", "note": "A reacted structure lies 5.9 eV lower in PBEsol. Its own record lists doubts.", "PBEsol": -0.83, "r²SCAN+rVV10": -0.98, "RPBE": -0.49}, {"member": "4 atoms", "note": "A reacted structure lies 6.7 eV lower in PBEsol. Its own record lists doubts.", "PBEsol": 0.82, "r²SCAN+rVV10": 0.68, "RPBE": 1.09}]}, {"quantity": "energy per atom over the bulk metal, in eV", "methods_and_checks": ["Slab DFT in our DFT code, on the lowest flat and heaped clusters that a search with learned potentials and DFT found. Each semilocal method relaxed those, and any hybrid's or VASP's values are single points. A positive binding is a gain. One that breaks or much stretches a bond of the slab counts as reacted, and is used only where no other was found, or where most clusters react. A cluster is heaped if an atom sits on top of others, or stands over 1.2 Å above one and clearly further from the slab, so an upright one counts. Any other is called flat, and can be tilted, puckered or even three-dimensional. Either may be a saddle. This method missed our own marks against measurements. In r²SCAN+rVV10, dimers' binding on metals had a median error of 47% (0.09 eV; always guessing the measured median gives 34%), too strong in 6 of 14, with the right sign in 10 of 11 changes over 0.1 eV. Lone atoms' binding, nearly all on metals, had a median error of 26% (0.53 eV; always guessing the measured median gives 15%), too strong in 21 of 26, with the right sign in 48 of 62 changes over 0.1 eV. Whether the flat cluster of six is the lower gave the observed wetting in 50 of 59 pairs, and wrongly said 'wets' in 9 and 'does not wet' in 0, while guessing that metals alone are wetted gets 50. No nitride, silica or passivated face was among these. The search can miss a form's lowest cluster, and the slab, its mesh or a sheet's cell can be too small. A search of twice the effort from another seed, on 25 random pairs whose surface mostly stays intact, ended over 0.1 eV lower for 8 of 129 structures and as much higher for 1 (by at most 1.2 eV, or 11% of that one's binding against free atoms). It found 6 forms that the first hadn't, and missed 3. With a denser mesh (and a metal one layer thicker) or a wider sheet, the binding per atom of 12 clusters of four against free atoms moved by at most 0.09 eV (2%). Heaped less flat moved by at most 0.11 eV (10% of its mean size), but for one case whose new search missed the lowest heap, by 2.0 eV."], "members": [{"member": "2 atoms", "note": "A reacted structure lies 3.9 eV lower in PBEsol. Its own record lists doubts.", "PBEsol": 2.02, "r²SCAN+rVV10": 1.92, "RPBE": 2.22}, {"member": "3 atoms", "note": "A reacted structure lies 5.9 eV lower in PBEsol. Its own record lists doubts.", "PBEsol": 2.22, "r²SCAN+rVV10": 2.15, "RPBE": 2.3}, {"member": "4 atoms", "note": "A reacted structure lies 6.7 eV lower in PBEsol. Its own record lists doubts.", "PBEsol": 1.91, "r²SCAN+rVV10": 1.85, "RPBE": 1.95}, {"member": "6 atoms", "note": "A reacted structure lies 11.4 eV lower in PBEsol. Its own record lists doubts.", "PBEsol": 1.91, "r²SCAN+rVV10": 1.91, "RPBE": 1.87}], "agreement": {"margin": 0.04, "all methods": {"on_each_member's_sign": {"agree": 4, "disagree": 0}, "on_each_pair's_order": {"agree": 4, "disagree": 1, "too_close_to_tell": 1}}, "r²SCAN+rVV10 against PBEsol": {"on_each_member's_sign": {"agree": 4, "disagree": 0}, "on_each_pair's_order": {"agree": 4, "disagree": 0, "too_close_to_tell": 2}, "mean_difference": -0.0575, "mean_absolute_difference_as_percent_of_the_mean_size": 2.9, "mean_absolute_difference_in_changes_between_members_as_percent_of_their_mean_size": 29.8}, "RPBE against PBEsol": {"on_each_member's_sign": {"agree": 4, "disagree": 0}, "on_each_pair's_order": {"agree": 5, "disagree": 0, "too_close_to_tell": 1}, "mean_difference": 0.07, "mean_absolute_difference_as_percent_of_the_mean_size": 4.5, "mean_absolute_difference_in_changes_between_members_as_percent_of_their_mean_size": 73.1}}}]}